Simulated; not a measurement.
{"formula": "Sr2PtSi2", "space_group": "C2/m", "property": "orbital make-up of the electronic states", "method": {"name": "r²SCAN, with Löwdin's projections of the states", "program": "our DFT code", "known_error": "In our tests on 61 crystals, our DFT code and VASP agreed within 0.05 eV on a centre and 1 point on a share nine times in ten, but another choice of orbitals often changes a share by 10 to 60% of itself, and typically moves a centre by 0.1 eV, or by 0.3 for an early metal's d and 0.7 for a metal's p."}, "notes": ["Our DFT code projects the states on free atoms' orbitals, made orthogonal by Löwdin's method, and our own script averages over energy, so counts and shares are approximate.", "A shell's centre is the mean energy of the middle 80% of its filled states, over all its element's atoms, and its marks are the means around their 10% and 90% points. Its count includes its share of the bonds, so a formally empty shell has one too.", "Energies are from the Fermi level, and states are counted down to −12 eV, or −17 for Si 3p. A shell may have gaps between its marks, so its centre is a mean and needn't be a level. Weight in a distant band can pull a mark far out, and the centre too.", "Densities of states are of both spins, and are converged to about 5%, except beside narrow peaks and in dips. Those at the Fermi level are averaged over about 0.1 eV, so beside a steep edge they take in its tail.", "The rest of the states lies in shells that aren't named, such as most elements' outer s, or in no orbital, as between the atoms. Most metals' empty p shells aren't projected on, so their neighbours' counts and shares take in part of that weight.", "The empty d shell of Sr is projected on for the shares, and not for the counts.", "The d shell of Sr is wide enough to take in part of the neighbours' states, so its weight at the Fermi level can be too high.", "These states are calculated without spin–orbit coupling, which would split Pt 5d."], "caution": "The crystal's structure or ground state is in some doubt; see the notes after the results.", "values": {"filled_shells": {"Pt 5d": {"electrons_per_atom": 9.1, "centre_eV": -3.86, "lower_mark_eV": -5.5, "upper_mark_eV": -2.1}, "Si 3p": {"electrons_per_atom": 3.4, "centre_eV": -2.43, "lower_mark_eV": -5.6, "upper_mark_eV": -0.4}}, "states_at_the_fermi_level_per_eV_per_atom": 0.48, "mean_states_per_eV_per_atom_in_ranges_from_the_fermi_level": {"−1.5 to 0 eV": 0.56, "−0.3 to 0 eV": 0.54, "0 to 0.3 eV": 0.49, "0 to 1.5 eV": 0.41}, "shares_at_the_fermi_level_percent": {"Si 3p": 41, "Sr 4d": 35, "Pt 5d": 11, "the rest": 12}, "states_at_the_fermi_level_per_eV_per_atom_of_its_element": {"Sr 4d": 0.42, "Pt 5d": 0.27, "Si 3p": 0.49}}, "structure": {"cell": {"a": 11.711, "b": 4.37, "c": 10.8, "beta": 118.05}, "sites": [["Sr", "4i", -0.0044, 0, 0.334], ["Sr", "4i", 0.1894, 0, 0.1054], ["Pt", "4i", 0.2895, 0, 0.6618], ["Si", "4i", 0.3021, 0, 0.4375], ["Si", "4i", 0.4987, 0, 0.1134]], "relaxed_in": "r²SCAN", "starting_structure": "a guess, made by putting other elements into a known structure and scaling its cell"}, "ground_state": {"method": "r²SCAN", "program": "our DFT code", "energy_above_hull_meV_per_atom": 132, "magnetic_order": "none"}, "notes_on_the_results": {"notes": ["Within 1.5 eV of the Fermi level the density of states, per eV and atom and averaged over about 0.1 eV, is highest (0.74) at the upper end of that range. Within 1.5 eV of the Fermi level it is lowest (0.29) at +0.55 eV.", "The remaining notes are on the crystal's structure and ground state.", "The crystal's relaxation moved far from the starting structure."]}, "run_times": {"this_property": ["Our DFT code, r²SCAN single point with density of states, 2 runs (10 atoms, 9×9×9 k-mesh, 17×17×17 k-mesh for the density of states): 95 s to 2.0 min each on 16 vCPUs (AMD EPYC).", "Of these, the runs added for the analysis of the shells (methods run: r²SCAN) used 25 vCPU-minutes.", "Of these, the runs added for the analysis of the Fermi level (methods run: r²SCAN) used 33 vCPU-minutes.", "A calculation may also rest on runs that weren't added for it."]}}